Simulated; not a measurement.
{"series": "Adsorption of the methylaluminium chlorides on β-Si₃N₄(10-10) with 4.5 NH₂ and 4.5 NH per nm², beyond DFT", "what_changes": "the number of Cl", "about": "These values are gathered from the members' own records, and the series may have further members that aren't given here. A pair of members is compared in the methods that have both. The methods disagree on it if two put it in opposite orders, each by more than any stated margin, and it's otherwise too close to tell if one is within that margin. Signs are counted likewise. A percentage is null where the mean size is within the margin. Agreement between methods doesn't show that they're right.", "quantities": [{"quantity": "adsorption energy, in eV", "methods_and_checks": ["Plane-wave PAW DFT, with one adsorbate in a periodic slab's cell. A learned potential proposed the poses, r²SCAN+rVV10 relaxed the best, and the other functionals took its lowest structure, which they relaxed again on metals and left as it was elsewhere, so another form may be lower in them. Each value is for the lowest structure found in which the adsorbate stays whole, counted from the clean slab and the free adsorbate, and is negative for binding. A member that reacted in every start, or in effect in its lowest structure, is missing. Reactions weren't searched for and no barrier was calculated, so a member with no remark on a lower product may be only metastable too. Members can also differ in their cell, as each one's coverage shows, and unlike surfaces in their slab's thickness and in how fully they're ended. The methods beyond DFT are single points on r²SCAN+rVV10's structures. The RPA takes the whole slab and PBEsol's orbitals, and rSE adds renormalised single excitations. A CCSD(T)-corrected value is RPA+rSE's on the slab, or failing that r²SCAN+rVV10's, plus CCSD(T)'s difference from it on a capped cluster."], "members": [{"member": "AlMe3", "note": "0.8 per nm²; Al bonded to the surface's N at 2.03 Å; counted from the monomer, though its vapour can be largely dimers; in r²SCAN+rVV10 its class is unchecked against measurements; in CCSD(T) its class is unchecked against measurements", "CCSD(T)-corrected": -1.52, "RPA+rSE": -1.53, "RPA": -1.39, "r²SCAN+rVV10": -1.61, "rev-vdW-DF2": -1.45, "RPBE-D3": -1.47, "HSE06-D3": -1.69, "ωB97M-V": -1.63}, {"member": "AlMe2Cl", "note": "0.8 per nm²; Al bonded to the surface's N at 1.99 Å, hydrogen-bonded; counted from the monomer, though its vapour can be largely dimers; in r²SCAN+rVV10 its class is unchecked against measurements; in CCSD(T) its class is unchecked against measurements", "CCSD(T)-corrected": -1.9, "RPA+rSE": -1.88, "RPA": -1.76, "r²SCAN+rVV10": -1.97, "rev-vdW-DF2": -1.81, "RPBE-D3": -1.81, "HSE06-D3": -2.09, "ωB97M-V": -1.99}, {"member": "AlCl3", "note": "0.8 per nm²; Al bonded to the surface's N at 2.02 Å, hydrogen-bonded; counted from the monomer, though its vapour can be largely dimers; in r²SCAN+rVV10 its class is unchecked against measurements; in CCSD(T) its class is unchecked against measurements", "CCSD(T)-corrected": -2.57, "RPA+rSE": -2.57, "RPA": -2.43, "r²SCAN+rVV10": -2.69, "rev-vdW-DF2": -2.48, "RPBE-D3": -2.42, "HSE06-D3": -2.89, "ωB97M-V": -2.75}], "agreement": {"margin": 0.05, "all methods": {"on_each_member's_sign": {"agree": 3, "disagree": 0}, "on_each_pair's_order": {"agree": 3, "disagree": 0}}, "RPA+rSE against CCSD(T)-corrected": {"on_each_member's_sign": {"agree": 3, "disagree": 0}, "on_each_pair's_order": {"agree": 3, "disagree": 0}, "mean_difference": 0.00333, "mean_absolute_difference_as_percent_of_the_mean_size": 0.5, "mean_absolute_difference_in_changes_between_members_as_percent_of_their_mean_size": 2.9}, "RPA against CCSD(T)-corrected": {"on_each_member's_sign": {"agree": 3, "disagree": 0}, "on_each_pair's_order": {"agree": 3, "disagree": 0}, "mean_difference": 0.137, "mean_absolute_difference_as_percent_of_the_mean_size": 6.8, "mean_absolute_difference_in_changes_between_members_as_percent_of_their_mean_size": 1.0}, "r²SCAN+rVV10 against CCSD(T)-corrected": {"on_each_member's_sign": {"agree": 3, "disagree": 0}, "on_each_pair's_order": {"agree": 3, "disagree": 0}, "mean_difference": -0.0933, "mean_absolute_difference_as_percent_of_the_mean_size": 4.7, "mean_absolute_difference_in_changes_between_members_as_percent_of_their_mean_size": 4.8}, "rev-vdW-DF2 against CCSD(T)-corrected": {"on_each_member's_sign": {"agree": 3, "disagree": 0}, "on_each_pair's_order": {"agree": 3, "disagree": 0}, "mean_difference": 0.0833, "mean_absolute_difference_as_percent_of_the_mean_size": 4.2, "mean_absolute_difference_in_changes_between_members_as_percent_of_their_mean_size": 1.9}, "RPBE-D3 against CCSD(T)-corrected": {"on_each_member's_sign": {"agree": 3, "disagree": 0}, "on_each_pair's_order": {"agree": 3, "disagree": 0}, "mean_difference": 0.0967, "mean_absolute_difference_as_percent_of_the_mean_size": 4.8, "mean_absolute_difference_in_changes_between_members_as_percent_of_their_mean_size": 9.5}, "HSE06-D3 against CCSD(T)-corrected": {"on_each_member's_sign": {"agree": 3, "disagree": 0}, "on_each_pair's_order": {"agree": 3, "disagree": 0}, "mean_difference": -0.227, "mean_absolute_difference_as_percent_of_the_mean_size": 11.4, "mean_absolute_difference_in_changes_between_members_as_percent_of_their_mean_size": 14.3}, "ωB97M-V against CCSD(T)-corrected": {"on_each_member's_sign": {"agree": 3, "disagree": 0}, "on_each_pair's_order": {"agree": 3, "disagree": 0}, "mean_difference": -0.127, "mean_absolute_difference_as_percent_of_the_mean_size": 6.3, "mean_absolute_difference_in_changes_between_members_as_percent_of_their_mean_size": 8.6}}}]}